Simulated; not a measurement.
{"title": "Diffusion of Mg through ZrB₂, as an interstitial", "series": ["Guests in ZrB₂, between the sites", "Mg in conducting borides, oxides and phosphides, between the sites"], "method": "Plane-wave PAW DFT in our DFT code, in a neutral periodic cell of the ideal crystal, of fixed size, at 0 K, with no zero-point energy or spin–orbit coupling. The learned potential PET-OMat-S 1.0 proposed starting structures, and gives none of the values. r²SCAN relaxed them with quicker settings: a 2×2×2 k-mesh, a smearing of 0.2 eV, coarser grids, larger cores for a host's late metals, and plane waves that fade out around 390 eV. r²SCAN's energies are single points at those structures, on a 5×5×5 mesh (interpolated from a coarser one) with that cutoff at 390 eV and a search for lower electronic and magnetic states, and are extrapolated from a smearing of 0.1 eV to none. PBEsol, RPBE and optB86b-vdW gave single points on the coarse mesh, with spin only where r²SCAN has moments and with those structures stretched to each one's own lattice, and take r²SCAN's correction for the mesh.", "search": "The potential found 14 forms and tried 80 paths between them. r²SCAN then made 22 relaxations, screened the saddles that could matter by single points, and made 10 climbing-image elastic bands, from bent starts. No saddle's vibrations were calculated. The search lets the guest push out a host atom that stays near, but adds no other defect to the ideal crystal. This is diffusion through the perfect lattice, while in a real film grain boundaries are often much faster.", "definitions": "The migration barrier is the highest saddle of the lowest path found on which the guest can travel without end, over the defect's lowest form. The highest saddle over the guest's own element is the solution energy plus the barrier. The guest comes from hexagonal close-packed Mg. A relaxation volume is by how much the defect would swell the crystal at a fixed shape (which the bulk modulus also assumes), and directions are on the conventional cell's three axes.", "known_errors": "Interstitials' barriers in compounds haven't been checked against measurements. In tests, a final mesh 1.6 times as dense moved 9 barriers by 0.01 eV on average (0.4% of their size, and 0.03 eV at most), and 21 vacancies' formation energies by 0.03 eV on average (1.4% of their size, and 0.13 eV at most). Cells of twice the size moved 14 barriers by 0.09 eV on average (3.0% of their size, and 0.39 eV at most), and 12 vacancies' formation energies by 0.07 eV on average (2.3% of their size, and 0.29 eV at most). VASP in our DFT code's place moved 7 barriers by 0.01 eV on average (0.3% of their size, and 0.02 eV at most), and 4 vacancies' formation energies by 0.01 eV on average (0.3% of their size, and 0.02 eV at most). The search can miss a lower path or form. Of 53 routes that a test searched again, twice as hard and with other potentials, 4 ended with a saddle or a resting form over 0.1 eV lower, and 2 with one that much higher, by up to 23% of the barrier. ", "host": {"name": "ZrB₂", "structure": "AlB₂ type", "space_group": "P6/mmm (191)", "r²SCAN lattice constants, Å": [3.168, 3.168, 3.551], "r²SCAN bulk modulus, GPa": 243, "supercell": "192 sites, at least 12.67 Å from their images", "formation energy, eV per atom": {"r²SCAN": -1.07, "PBEsol": -1.08, "RPBE": -1.0, "optB86b-vdW": -1.05}, "r²SCAN mean Bader charges, e": {"Zr": 1.65, "B": -0.83}, "r²SCAN chemical potentials, in eV from the pure elements'": {"Zr-rich": {"Zr": 0.0, "B": -1.6}, "B-rich": {"Zr": -3.2, "B": 0.0}}}, "values": {"migration barrier, eV": {"r²SCAN": 2.53, "PBEsol": 2.21, "RPBE": 2.57, "optB86b-vdW": 2.41}, "solution energy, eV": {"r²SCAN": 10.14, "PBEsol": 10.3, "RPBE": 9.92, "optB86b-vdW": 9.96}, "highest saddle over the guest's own element, eV": {"r²SCAN": 12.67, "PBEsol": 12.52, "RPBE": 12.49, "optB86b-vdW": 12.36}, "directions": "That barrier is for travel within the (0 0 1) plane or any equivalent.", "migration barrier in all three dimensions, eV": {"r²SCAN": 3.22, "PBEsol": 2.93, "RPBE": 3.15, "optB86b-vdW": 3.06}, "with the guest never resting on a host atom's site": {"lowest such form over the lowest of all, eV": {"r²SCAN": 1.93, "PBEsol": 1.88, "RPBE": 2.09, "optB86b-vdW": 1.97}, "migration barrier from that form, eV": {"r²SCAN": 0.6, "PBEsol": 0.34, "RPBE": 0.49, "optB86b-vdW": 0.43}}, "agreement": "r²SCAN, PBEsol, RPBE and optB86b-vdW put the migration barrier from 2.21 to 2.57 eV, a spread of 14% of r²SCAN's value."}, "rates": {"about": "Each is log₁₀ of a rate in s⁻¹, as ν exp(−E/kT) with that functional's energy. ν is 5.9 THz, the frequency in a sine-shaped well of the limiting hop's r²SCAN height, length and mass. That leaves out the entropy and the number of equivalent hops, which can add two or more decades, and an error of 0.1 eV is 0.75 decades at 400 °C.", "one interstitial's passages over the highest saddle": {"100 °C": {"r²SCAN": -21.4, "PBEsol": -17.1, "RPBE": -22.0, "optB86b-vdW": -19.7}, "400 °C": {"r²SCAN": -6.2, "PBEsol": -3.8, "RPBE": -6.5, "optB86b-vdW": -5.2}, "800 °C": {"r²SCAN": 0.9, "PBEsol": 2.4, "RPBE": 0.7, "optB86b-vdW": 1.5}}}, "the lowest form, in r²SCAN": {"form": "The guest is on a site of B, 0.03 Å from its centre. Empty or shared site: B (1.8 Å from the guest). An atom of B (2.1 Å from the guest) lies off the sites, 1.43 Å from an atom of B. An atom of B (2.1 Å from the guest) lies off the sites, 1.43 Å from an atom of B.", "guest's nearest atoms' distances, Å": {"B": [2.08, 2.08, 2.13, 2.13], "Zr": [2.64, 2.64, 2.68, 2.68, 2.68, 2.68]}, "guest's moment, μB": 0.0, "relaxation volume, Å³": 26.1, "atoms around the guest (x y z from it, Å)": "B 0.00 2.08 0.00; B -1.80 -1.05 0.00; B 2.09 -0.38 0.00; B 1.38 -1.62 0.00; Zr -1.65 0.95 -1.83; Zr -1.65 0.95 1.83; Zr 1.64 1.03 -1.85; Zr -0.08 -1.94 -1.85; Zr 1.64 1.04 1.85; Zr -0.08 -1.94 1.85; B -1.60 2.79 0.00; B -3.22 -0.01 0.00; B 1.59 2.84 0.00; B -1.66 -2.80 0.00; B 3.45 0.30 0.00; B 1.47 -3.13 0.00"}, "the highest saddle, in r²SCAN": {"on a hop in which": "the guest moves 1.84 Å", "guest's nearest atoms' distances, Å": {"Zr": [2.11, 2.11], "B": [2.12, 2.13, 2.14, 2.14]}, "guest's Bader charge, e": 1.47, "guest's Bader volume, Å³": 4.2, "guest's moment, μB": 0.0, "relaxation volume, Å³": 19.1, "atoms around the guest (x y z from it, Å)": "Zr 1.05 1.82 0.03; Zr -1.05 -1.83 0.03; B -0.82 0.47 -1.90; B 0.82 -0.47 -1.90; B -0.81 0.47 1.93; B 0.81 -0.47 1.93; Zr -2.38 1.37 0.02; Zr 2.38 -1.38 0.02; B -0.77 2.31 -1.77; B 2.39 0.48 -1.77; B -2.39 -0.49 -1.77; B 0.77 -2.31 -1.77; B -0.77 2.31 1.81; B 2.39 0.49 1.81; B -2.39 -0.49 1.81; B 0.77 -2.31 1.81"}, "path": {"about": "Energies here are r²SCAN's with the quicker settings, over form A, which is the lowest with the final ones. These hops can be repeated without end, and each round advances the guest by 1.58 Å along [0 1 0] on average.", "forms": {"A": {"energy, eV": 0.0, "form": "The guest is on a site of B, 0.03 Å from its centre. Empty or shared site: B (1.8 Å from the guest). An atom of B (2.1 Å from the guest) lies off the sites, 1.43 Å from an atom of B. An atom of B (2.1 Å from the guest) lies off the sites, 1.43 Å from an atom of B."}, "B": {"energy, eV": 2.02, "form": "The guest lies off the sites, 1.77 Å from the nearest."}}, "hops": [{"from": "B", "to": "B", "in which": "the guest moves 1.84 Å", "top, eV": 2.6}]}, "run_times": ["r²SCAN relaxation of the perfect supercell, in our DFT code (192 atoms): 78 s on 16 vCPUs (AMD EPYC).", "r²SCAN single points at the full cutoff, on the fine mesh with a search for lower electronic states, and on the coarse mesh, in our DFT code (192 atoms): 706 s on 16 vCPUs (Intel Xeon).", "single points in PBEsol, RPBE, optB86b-vdW, in our DFT code (192 atoms): 275 s on 8 vCPUs (AMD EPYC).", "relaxations of a reference crystal or molecule in each functional, in our DFT code, 8 runs (2 to 36 atoms): 6 to 49 s each on 8 vCPUs (AMD EPYC).", "a search for forms and paths with the learned potential PET-OMat-S 1.0, which only proposes structures (193 atoms): 3,762 s on 8 vCPUs (AMD EPYC).", "a stretch of the search for the lowest path, which is many r²SCAN relaxations and elastic bands, in our DFT code (193 atoms): 409 s on one H100.", "r²SCAN single points at the full cutoff, on the fine mesh with a search for lower electronic states, and on the coarse mesh, in our DFT code, 4 runs (193 atoms): 33 to 53 s each on one H100.", "single points in PBEsol, RPBE, optB86b-vdW, in our DFT code (193 atoms): 23 s on one H100."]}